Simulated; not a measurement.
{"property": "local vibrational modes of a defect", "host": "wurtzite GaN", "formula": "GaN", "defect": "In on a site of Ga paired with Mg on a site of Ga", "symbol": "In_Ga–Mg_Ga", "charge": "-1", "space_group_of_the_host": "P6_3mc", "series": ["Local modes of Mg on a site of Ga paired with another defect, in wurtzite GaN", "Local modes of In_Ga–Mg_Ga in wurtzite GaN, by charge", "Local modes of In_Ga–Mg_Ga(-1) across hosts"], "method": "Every value is calculated by DFT, and not measured, in the plane-wave PAW program VASP 6.6.1, and is in the meta-GGA r²SCAN unless it's under another method's name. The cell has 72 sites, on the lattice of r²SCAN in our DFT code, with one mean-value k-point, a cutoff of 500 eV and the PAW files Ga_d_GW, In_d, Mg and N_GW_new. Its charge has a uniform background, and its forces no correction for that. Each run began with a rough one in PBEsol, from neutral atoms, whose mismatch in charge can set off a BRMIX warning there. The form and spin that it starts from were the lowest at this charge in HSE06, in a search of many sites, shapes and spins in our DFT code, on an earlier build, in which this charge is stable for some Fermi levels. That leaves out states whose carrier spreads into the host's bands. Such a search misses a lower form in about 4% of cases. r²SCAN relaxed that start, and moved the light atom (Mg#1) by ±0.02 Å along three axes. The other force constants began as the perfect supercell's in r²SCAN, with guessed springs for new bonds. Those that a local mode needs were then calculated, by further moves along it, until at least 95% of it lay along calculated moves. That analysis is by our own code. To compare methods, the screened hybrid HSE06 and the GGAs PBEsol and RPBE were each set to relax the defect in that cell, and to move it there along the highest of those modes, up to three (only the highest of a degenerate set), allowing for a small change in their shape. All keep that one lattice. Each method's own would change its values. There is no dispersion term, spin–orbit coupling, temperature or zero-point expansion of the lattice.", "lab_check": "For modes of heavier atoms, r²SCAN passed a check against 45 measured lines in semiconductors, with none in an oxide. It found no mode for one. Its harmonic values of the rest were 2.0% off on average and 9% at worst, and its changes between defects in one host were 8% off, with the right sign in 269 of the 270 that were over 3%. HSE06 was about 2% off, and PBEsol and RPBE 3 to 4% too low. Over both H and heavier atoms, 45 isotope shifts were 4.6% off. Most of the measured lines were read in abstracts, reviews and tables, and no mode in a gap of the host's bands was among them.", "known_error": "In 95 defects in oxides, nitrides and other crystals with wide gaps, a cell of about twice this size changed local modes by 0.5% on average and 2.6% at most, but for one that relaxed otherwise. A 2×2×2 k-mesh changed those of about 120 defects by 0.2% on average and 3% at most. Harder PAW files at 950 eV changed 115 defects' modes by 0.5% on average and 7% at most. Moving every atom changed three defects' by at most 0.2%. A mode near a band's edge can count as local in one cell and not in another, and one can be missed if it's weakly localised, above all in a gap, or if it lies mostly on a displaced neighbour. Under 1,000 cm⁻¹ HSE06's values, which come from its forces, are now and then rough. ", "definitions": "A local mode here lies outside the perfect crystal's phonon bands (over 1% above their top, or in a gap and 2.5% clear of them), and has at least 30% of its kinetic energy on the light atoms and their neighbours. The defect's other atoms may have modes of their own, which are given apart, and only where they were calculated and lie over 2% above the bands. The point group is that of the atoms within about 3 Å of the defect, to 0.05 Å. Modes that it makes degenerate are given as one, at their mean, since the cell's shape and its k-points can split them, and can lower the point group too. Wavenumbers are harmonic unless they're called anharmonic, and are for each element's commonest isotope. Whether a mode shows in infrared absorption or Raman scattering isn't calculated. A light atom's force constants and own wavenumbers are with every other atom held, along its three principal axes, and aren't lines of a spectrum. Its quartiles are those of the wavenumbers among which its kinetic energy along that axis is shared once all atoms move. Inside the host's bands these are rough, since they rest mostly on the perfect crystal's force constants, and are no sharp lines. A small v is a vacancy.", "structure_in_r²SCAN": {"shape": "One In lies on a 4-fold site of Ga, with 4 N at 2.08 to 2.13 Å. One Mg lies on a 4-fold site of Ga, with 4 N at 2.02 to 2.04 Å. Those two atoms are 3.21 Å apart.", "point_group": "Cs", "atoms_Å": {"Mg#1": "0.000 0.000 0.000", "N#2": "0.117 -0.069 2.015", "N#3": "-0.029 -1.926 -0.612", "N#4": "1.660 0.977 -0.617", "N#5": "-1.696 0.976 -0.580", "In#6": "-1.603 0.921 2.622", "Ga#7": "1.600 0.910 2.653", "Ga#8": "-1.627 0.936 -2.508", "Ga#9": "-1.629 2.795 0.019", "Ga#10": "3.167 0.024 0.047", "Ga#11": "1.584 2.755 0.053", "Ga#12": "-0.002 -1.844 2.650", "Ga#13": "-1.611 -2.746 0.053", "Ga#14": "-3.243 0.017 0.017"}, "largest_force_left_eV/Å": 0.003}, "electrons_in_r²SCAN": {"net_spin_μB": 0, "least_gap_within_one_spin_at_the_k_point_eV": 3.53, "energies_of_other_net_spins_above_it_unrelaxed_eV": {"2 μB": 3.49}}, "top_of_the_host's_phonon_bands_in_r²SCAN": "742 cm⁻¹, from the force constants of a perfect cell of 156 sites. Those lack the long-range field of the longest longitudinal optical waves, which may lie higher, or in a gap. Without that field a gap among the optical bands can also close, and a mode in it then isn't listed.", "local_modes": [{"r²SCAN_wavenumber_cm⁻¹": 376, "degeneracy": 1, "lies": "in the gap between the host's phonon bands, from 342 to 538 cm⁻¹", "shares_of_its_kinetic_energy": {"Mg#1": 0.4, "Ga#13": 0.09, "Ga#11": 0.09, "Ga#10": 0.04, "N#3": 0.04, "N#4": 0.03}, "moves_for_a_longest_of_1": {"Mg#1": "0.37 0.93 0.03", "N#3": "0.01 0.39 0.13", "N#4": "0.28 0.17 -0.11", "N#5": "-0.03 0.06 -0.02", "Ga#7": "-0.02 -0.01 -0.08", "Ga#9": "0.03 -0.10 -0.01", "Ga#10": "-0.15 0.10 -0.03", "Ga#11": "-0.06 -0.26 -0.04", "Ga#12": "0.00 -0.02 0.09", "Ga#13": "-0.19 -0.20 0.05"}, "changes_of_bonds_with_those_moves": {"Mg#1–N#3": 0.49, "Mg#1–N#4": -0.4}, "direction_of_Mg#1's_move": "89° from the c axis", "isotopes_in_r²SCAN": [{"change": "²⁶Mg in place of ²⁴Mg at Mg#1", "wavenumber_cm⁻¹": 370, "shift_cm⁻¹": -5.7}], "by_method_cm⁻¹": {"r²SCAN": 376, "HSE06": 376, "PBEsol": 363, "RPBE": 368}, "methods'_range_as_%_of_their_mean": 3.5}, {"r²SCAN_wavenumber_cm⁻¹": 370, "degeneracy": 1, "lies": "in the gap between the host's phonon bands, from 342 to 538 cm⁻¹", "shares_of_its_kinetic_energy": {"Mg#1": 0.43, "Ga#14": 0.08, "Ga#9": 0.07, "Ga#10": 0.07, "Ga#8": 0.06, "N#5": 0.04, "Ga#11": 0.02}, "moves_for_a_longest_of_1": {"Mg#1": "0.94 -0.34 0.01", "N#3": "0.02 -0.12 -0.04", "N#4": "0.22 0.11 -0.08", "N#5": "0.34 -0.19 0.14", "In#6": "-0.01 0.00 0.05", "Ga#7": "-0.03 -0.02 -0.06", "Ga#8": "-0.03 0.02 -0.22", "Ga#9": "-0.07 0.23 0.04", "Ga#10": "-0.22 0.05 -0.04", "Ga#11": "0.01 -0.13 -0.03", "Ga#13": "0.05 0.00 -0.01", "Ga#14": "-0.25 -0.06 0.03"}, "changes_of_bonds_with_those_moves": {"Mg#1–N#3": -0.18, "Mg#1–N#4": -0.34, "Mg#1–N#5": 0.54}, "direction_of_Mg#1's_move": "89° from the c axis", "isotopes_in_r²SCAN": [{"change": "²⁶Mg in place of ²⁴Mg at Mg#1", "wavenumber_cm⁻¹": 364, "shift_cm⁻¹": -6.2}], "by_method_cm⁻¹": {"r²SCAN": 370, "HSE06": 370, "PBEsol": 357, "RPBE": 363}, "methods'_range_as_%_of_their_mean": 3.6}, {"r²SCAN_wavenumber_cm⁻¹": 365, "degeneracy": 1, "lies": "in the gap between the host's phonon bands, from 342 to 538 cm⁻¹", "shares_of_its_kinetic_energy": {"Mg#1": 0.38, "Ga#12": 0.11, "Ga#7": 0.1, "N#2": 0.04, "In#6": 0.04, "Ga#8": 0.04}, "moves_for_a_longest_of_1": {"Mg#1": "0.03 -0.01 -1.00", "N#2": "0.09 -0.06 -0.42", "N#3": "0.00 -0.14 -0.06", "N#4": "0.13 0.07 -0.08", "N#5": "-0.08 0.05 -0.08", "In#6": "-0.11 0.08 0.06", "Ga#7": "0.21 0.17 0.15", "Ga#8": "0.10 -0.10 0.12", "Ga#10": "-0.05 0.02 -0.07", "Ga#11": "0.00 -0.06 -0.03", "Ga#12": "-0.02 -0.27 0.15", "Ga#13": "0.04 0.02 -0.03", "Ga#14": "0.03 0.02 -0.05"}, "changes_of_bonds_with_those_moves": {"Mg#1–N#2": 0.58, "Mg#1–N#3": -0.16, "Mg#1–N#4": -0.16, "Mg#1–N#5": -0.14}, "direction_of_Mg#1's_move": "2° from the c axis", "isotopes_in_r²SCAN": [{"change": "²⁶Mg in place of ²⁴Mg at Mg#1", "wavenumber_cm⁻¹": 360, "shift_cm⁻¹": -5.2}], "by_method_cm⁻¹": {"r²SCAN": 365, "HSE06": 365, "PBEsol": 353, "RPBE": 357}, "methods'_range_as_%_of_their_mean": 3.4}], "light_atoms_in_r²SCAN": [{"atom": "Mg#1", "neighbours_Å": {"N#2": 2.019, "N#3": 2.022, "N#4": 2.022, "N#5": 2.041}, "principal_axes": [{"axis": "-0.52 -0.86 0.00", "force_constant_eV/Å²": 14.9, "own_wavenumber_cm⁻¹": 411, "quartiles_cm⁻¹": [290, 380, 380]}, {"axis": "-0.84 0.50 0.21", "force_constant_eV/Å²": 14.1, "own_wavenumber_cm⁻¹": 400, "quartiles_cm⁻¹": [290, 370, 370]}, {"axis": "0.18 -0.11 0.98", "force_constant_eV/Å²": 13.6, "own_wavenumber_cm⁻¹": 393, "quartiles_cm⁻¹": [280, 370, 370]}]}], "bonds_by_method_Å": {"mean from Mg#1 to N#2, N#3, N#4 and N#5": {"r²SCAN": 2.026, "HSE06": 2.033, "PBEsol": 2.034, "RPBE": 2.019}}, "host_crystal": {"primitive_cell_Å": ["3.1839 0.0000 0.0000", "-1.5920 2.7574 0.0000", "0.0000 0.0000 5.1846"], "supercell_matrices": {"72 sites": [[-2, 1, 1], [2, -1, 1], [3, 3, 1]]}}, "run_times": ["r²SCAN relaxation, force constants and local modes, in VASP, in the small cell (72 atoms): 2,485 s on 16 vCPUs (Intel Xeon).", "HSE06 relaxation and displacements, in VASP, in the small cell (72 atoms): 2,719 s on 32 vCPUs (Intel Xeon).", "PBEsol relaxation and displacements, in VASP, in the small cell (72 atoms): 455 s on 16 vCPUs (AMD EPYC).", "RPBE relaxation and displacements, in VASP, in the small cell (72 atoms): 766 s on 16 vCPUs (Intel Xeon).", "r²SCAN single point at another spin, in VASP, in the small cell (72 atoms): 419 s on 16 vCPUs (AMD EPYC)."]}